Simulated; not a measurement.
{"reaction": "Zn(C2H5)2 + NH2 → Zn(CH3CH)(C2H5) + NH3", "what": "Abstraction in the gas: NH2 takes H from C.", "about": "One reaction of two uncharged molecules in the gas. The first is a precursor for atomic layer or chemical vapour deposition, a fragment of one or the product of its earlier exchanges, and the other a co-reactant, etchant, by-product or radical that it may meet. Such reactions run where doses overlap, and are only analogues of those on a surface. The reaction was listed by rule, so the same pair may react faster in another way, and its molecules may never have been made. Each is taken as a monomer, though some, such as BH3 and many of Al's, dimerise. Formulas show which atoms are joined, and no multiple bonds.", "method": {"program": "PySCF 2.15.1, in Gaussian basis sets with density fitting. Elements beyond Kr have scalar-relativistic core potentials, and lighter ones no relativity.", "search": "The learned potential OrbMol-v2 searched each molecule's shapes, conformers and spins. It sought the path from random guesses with the bonds half made, and by drawing the free molecules together, and followed each saddle down on both sides. Isomers of one complex are taken to interconvert freely.", "structures": "The lowest few forms of each molecule and the lowest path's saddles were relaxed in ωB97X-D3(BJ), in def2-TZVP with def2-SVP on C and H. So were that path's intermediates, and the reactants' complex and the deepest one where the potential binds them by over 34 kJ/mol, in one whole spin. That functional also gave the harmonic vibrations (by finite differences), the dipoles, the Mayer bond orders and the Hirshfeld charges, whose free atoms are spherical, spin-restricted Hartree–Fock ones.", "energies": "Single points on those structures in def2-TZVPD, with no counterpoise correction. ωB97M-V is the main method, and each molecule has the spin that is lowest in it. Open shells are unrestricted, and so is a singlet saddle, pair's complex or molecule with a partly filled d shell, where ωB97X-D3(BJ) finds that lower. Those states were tested for stability only in that functional, from which the others start. The d⁰ molecules of Cr, Ru and Os were tested too, unless a doubt says otherwise, but are taken as open shells only where all four functionals prefer that by 8 kJ/mol or more, since exact exchange favours it. Other singlet molecules are restricted and untested. r²SCAN has no exact exchange, and usually puts barriers too low. Spin–orbit coupling is left out, but for the levels of free O, OH and halogen atoms, which are from separate first-order PBE0 runs in our DFT code.", "CCSD(T)": "On restricted Hartree–Fock orbitals with a frozen core, in def2-TZVPP, plus MP2's change on going to def2-QZVPP. It isn't extrapolated to a complete basis. Transition metals' outer s and p shells, and the d shells of Ga to Br and In to I, are correlated in these valence bases with no counterpoise correction, which overbinds their saddles and complexes (by up to 26 kJ/mol, or 39%, in a few tests in MP2).", "thermal_terms": "Ideal gases at 1 bar, of rigid rotors with unscaled harmonic vibrations, each in one conformer. The entropy of modes under about 100 cm⁻¹ is damped by Grimme's formula. All the methods share these terms.", "rates": "Transition-state theory from the free reactants over each saddle, with Eckart's tunnelling. That is in series with their meeting, as hard spheres 5 Å across, and with the products' parting, by detailed balance with such a meeting (or for a single product, with its falling apart at kT/h). They're forward rates, in the limit of high pressure, with any complex in a steady state. An error of 10 kJ/mol changes one eightfold at 300 °C. The shared entropies' error can be tenfold too, and isn't in the spread."}, "known_errors": ["Against measurements on small molecules, ωB97M-V missed three of our five marks. Its reaction enthalpies are off by 7 kJ/mol on average (8%) in 27 cases with no transition metal, which passed, and by 20 (24%) in 14 with one, which missed. Its 16 rates of abstraction are off threefold on average, which passed. Its 12 other rates are off twentyfold, and their changes between like cases by 106%, which missed. The worst are its only two of transition metals: Ti(NMe2)4 with NH3 is ten million times too slow, for no known reason, and Fe(CO)4 with H2, which changes spin, 20,000 times too fast. Its 20 activation energies are off by 7 kJ/mol (42%), which missed. In that order CCSD(T), which lacks that Ti case, is off by 6%, 16%, elevenfold, eightfold and 21%. Four more cases have no calculated rate. Nearly all the rates are of silanes and germanes, and none is of Mo, W, Ru, Rh or Ir, nor of an exchange between centres, a silylation, an addition to an oxo or a transfer of O.", "In 47 random cases with a rate, most of them small, a separate search from other random starts gave one over ten times higher in 1 (2%), by 300,000 times, and over ten times lower in 2.", "DFT refines only the potential's lowest saddle for a stage, unless that fails. "], "molecules": {"Zn(C2H5)2": {"spin": "singlet", "reacting_bonds": ["C–H 1.11 Å, order 0.94"], "charges_e": ["Zn +0.48", "C -0.26"], "dipole_D": 0.13, "symmetry_number": 2}, "NH2": {"spin": "doublet", "dipole_D": 1.95, "symmetry_number": 2}, "Zn(CH3CH)(C2H5)": {"spin": "doublet", "charges_e": ["Zn +0.45"], "dipole_D": 0.43, "symmetry_number": 1}, "NH3": {"spin": "singlet", "reacting_bonds": ["N–H 1.01 Å, order 1.00"], "charges_e": ["N -0.33"], "dipole_D": 1.7, "symmetry_number": 3}}, "reaction_enthalpy_at_298_K_kJ_mol": {"ωB97M-V": -50.9, "PW6B95-D3(BJ)": -50.8, "PBE0-D3(BJ)": -51.4, "r²SCAN-D4": -53.7, "CCSD(T)": -47.6, "range": "6.1 kJ/mol, 12% of their mean size", "signs": "agree"}, "of_which_zero_point_kJ_mol": 5.1, "reaction_entropy_at_298_K_J_mol_K": 14.7, "ωB97M-V_reaction_free_energy_at_1_bar_kJ_mol": {"100 °C": -56.3, "200 °C": -57.6, "300 °C": -59.0, "400 °C": -60.3}, "paths": [{"whole_spin": "doublet", "tries": 224, "path": "The lowest found. A lower one may exist.", "stages": [{"saddle_between": "the reactants' complex and the products' complex, by descents on the potential, whose saddle is like this one", "imaginary_mode_cm-1": "1541i", "enthalpy_over_the_free_reactants_at_298_K_kJ_mol": {"ωB97M-V": 20.8, "PW6B95-D3(BJ)": 10.8, "PBE0-D3(BJ)": 3.4, "r²SCAN-D4": -3.4, "CCSD(T)": 21.1, "range": "24.5 kJ/mol, 206% of their mean size", "signs": "differ"}, "of_which_zero_point_kJ_mol": -2.6, "entropy_at_298_K_J_mol_K": -127.8, "parting": ["C–H 1.26 Å, order 0.58"], "forming": ["N–H 1.36 Å, order 0.46"], "charge_on_the_first_reactants_atoms_e": 0.09, "spin_on_them": 0.44, "structure_Å": "Zn 0.00 0.00 0.00; C -1.49 -0.96 0.81; H -2.43 -0.61 0.34; H -1.57 -0.66 1.87; C -1.40 -2.49 0.71; H -1.37 -2.84 -0.34; H -0.50 -2.88 1.20; H -2.27 -2.99 1.19; C 1.52 0.94 -0.78; H 2.41 0.48 -0.02; H 1.53 2.02 -0.56; C 1.93 0.66 -2.22; H 2.04 -0.42 -2.42; H 2.89 1.14 -2.49; H 1.18 1.05 -2.93; N 3.53 0.10 0.65; H 4.12 -0.12 -0.15; H 3.86 1.02 0.95"}], "lowest_complexes_found": [{"what": "the reactants' complex", "enthalpy_over_the_free_reactants_at_298_K_kJ_mol": {"ωB97M-V": -94.9, "PW6B95-D3(BJ)": -96.3, "PBE0-D3(BJ)": -95.2, "r²SCAN-D4": -105.6, "range": "10.7 kJ/mol, 11% of their mean size", "signs": "agree"}, "entropy_at_298_K_J_mol_K": -121.5, "parting": ["C–H 1.10 Å, order 0.96"], "forming": ["N–H 3.09 Å, order 0.00"], "other_bonds_between_the_two": ["Zn–N 1.83 Å, order 0.98"], "charge_on_the_first_reactants_atoms_e": 0.3, "spin_on_them": 0.98}]}], "rates": {"°C": [100, 200, 300, 400], "log10_rate_constant_cm3_per_molecule_and_s": {"ωB97M-V": [-15.4, -14.9, -14.5, -14.2], "PW6B95-D3(BJ)": [-14.1, -13.9, -13.6, -13.5], "PBE0-D3(BJ)": [-13.3, -13.2, -13.1, -12.9], "r²SCAN-D4": [-12.7, -12.6, -12.6, -12.5], "CCSD(T)": [-15.5, -15.0, -14.6, -14.2], "range": [2.8, 2.4, 2.0, 1.7]}, "ωB97M-V_log10_chance_per_collision": [-6.2, -5.7, -5.4, -5.1], "ωB97M-V_limited_at_300_°C_by": "a saddle", "ωB97M-V_tunnelling_factor_at_the_highest_saddle": [4.4, 2.5, 1.9, 1.6]}, "run_times": ["search over shapes, conformers and spins, with the learned potential OrbMol-v2, 4 runs (3 to 15 atoms): 9 to 31 s each on 4 vCPUs (AMD EPYC, Intel Xeon).", "ωB97X-D3(BJ) relaxations and vibrations, and single points in four functionals, in PySCF (15 atoms): 303 s on 8 vCPUs (AMD EPYC).", "ωB97X-D3(BJ) relaxations and vibrations, and single points in four functionals, in PySCF, 3 runs (3 to 14 atoms): 12 to 887 s each on 4 vCPUs (AMD EPYC, Intel Xeon).", "search for a reaction's path, with the learned potential OrbMol-v2, 2 runs (18 atoms): 416 to 674 s each on 16 vCPUs (AMD EPYC).", "ωB97X-D3(BJ) saddle search and vibrations, and single points in four functionals, in PySCF (18 atoms): 1,219 s on 8 vCPUs (Intel Xeon).", "ωB97X-D3(BJ) relaxation of a complex, its vibrations, and single points in four functionals, in PySCF (18 atoms): 1,173 s on 8 vCPUs (AMD EPYC).", "CCSD(T) in a triple-zeta basis, and MP2 in that and a quadruple-zeta one, in PySCF, 2 runs (14 to 18 atoms): 5,420 to 15,922 s each on 32 vCPUs (AMD EPYC).", "CCSD(T) in a triple-zeta basis, and MP2 in that and a quadruple-zeta one, in PySCF (15 atoms): 1,568 s on 16 vCPUs (AMD EPYC).", "CCSD(T) in a triple-zeta basis, and MP2 in that and a quadruple-zeta one, in PySCF, 2 runs (3 to 4 atoms): 8 to 11 s each on 4 vCPUs (AMD EPYC)."]}